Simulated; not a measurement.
{"reaction": "Si(CH3)3(NHSi(CH3)3) + SiF(OH)(OSiH3)2 → Si(CH3)3(OSiF(OSiH3)2) + Si(CH3)3(NH2)", "site": "SiF(OH)(OSiH3)2 stands for a silanol beside a fluoride. The surface is silica.", "what": "Exchange. It breaks Si–N and H–O, and makes Si–O and H–N.", "about": "In area-selective deposition, unwanted growth often starts at a few sites or flaws of the surface that should stay bare. This is one first reaction at such a site, of a precursor, a fragment of one, an inhibitor, a co-reactant or a by-product. The second reactant is a small molecule that stands for one site of a surface, and its other groups only cap the bonds that would go on into the solid. It's free in the gas, so it lacks the solid's stiffness, crowding and neighbouring sites, and a cap that bends round and binds can set a value or a trend. Each molecule is taken as a monomer, though some dimerise, as many of Al's do. The entropies and rates are those of two free molecules, so they don't give a chance of sticking to a surface. The reaction was listed by rule, so the same pair may react faster in another way, and its molecules may never have been made. A complex may be held by a cap, and needn't be the lowest. Formulas show which atoms were joined at the start, and no multiple bonds.", "method": {"program": "PySCF 2.15.1, in Gaussian basis sets with density fitting. Elements beyond Kr have scalar-relativistic core potentials, and lighter ones no relativity.", "search": "The learned potential OrbMol-v2 searched each molecule's shapes, conformers and spins. It sought the path from random guesses with the bonds half made, and by drawing the free molecules together, and followed each saddle down on both sides. Isomers of one complex are taken to interconvert freely.", "structures": "The lowest few forms of each molecule and the lowest path's saddles were relaxed in ωB97X-D3(BJ), in def2-TZVP with def2-SVP on C and H. So were that path's intermediates, and the reactants' complex and the deepest one where the potential binds them by over 34 kJ/mol, in one whole spin. That functional also gave the harmonic vibrations (by finite differences), the dipoles, the Mayer bond orders and the Hirshfeld charges, whose free atoms are spherical, spin-restricted Hartree–Fock ones.", "energies": "Single points on those structures in def2-TZVPD, with no counterpoise correction. ωB97M-V is the main method, and each molecule has the spin that is lowest in it. Open shells are unrestricted, and so is a singlet saddle, pair's complex or molecule with a partly filled d shell, where ωB97X-D3(BJ) finds that lower. Those states were tested for stability only in that functional, from which the others start. The d⁰ molecules of Cr, Ru and Os were tested too, unless a doubt says otherwise, but are taken as open shells only where all four functionals prefer that by 8 kJ/mol or more, since exact exchange favours it. Other singlet molecules are restricted and untested. r²SCAN has no exact exchange, and usually puts barriers too low. Spin–orbit coupling is left out, but for the levels of free O, OH and halogen atoms, which are from separate first-order PBE0 runs in our DFT code.", "thermal_terms": "Ideal gases at 1 bar, of rigid rotors with unscaled harmonic vibrations, each in one conformer. The entropy of modes under about 100 cm⁻¹ is damped by Grimme's formula. All the methods share these terms.", "rates": "Transition-state theory from the free reactants over each saddle, with Eckart's tunnelling. That is in series with their meeting, as hard spheres 5 Å across, and with the products' parting, by detailed balance with such a meeting (or for a single product, with its falling apart at kT/h). They're forward rates, in the limit of high pressure, with any complex in a steady state. An error of 10 kJ/mol changes one eightfold at 300 °C. The shared entropies' error can be tenfold too, and isn't in the spread."}, "known_errors": ["Against measurements on small molecules, ωB97M-V missed three of our five marks. Its reaction enthalpies are off by 7 kJ/mol on average (8%) in 27 cases with no transition metal, which passed, and by 20 (24%) in 14 with one, which missed. Its 16 rates of abstraction are off threefold on average, which passed. Its 12 other rates are off twentyfold, and their changes between like cases by 106%, which missed. The worst are its only two of transition metals: Ti(NMe2)4 with NH3 is ten million times too slow, for no known reason, and Fe(CO)4 with H2, which changes spin, 20,000 times too fast. Its 20 activation energies are off by 7 kJ/mol (42%), which missed. In that order CCSD(T), which lacks that Ti case, is off by 6%, 16%, elevenfold, eightfold and 21%. Four more cases have no calculated rate. Nearly all the rates are of silanes and germanes, and none is of Mo, W, Ru, Rh or Ir, nor of an exchange between centres, a silylation, an addition to an oxo or a transfer of O.", "In 47 random cases with a rate, most of them small, a separate search from other random starts gave one over ten times higher in 1 (2%), by 300,000 times, and over ten times lower in 2.", "DFT refines only the potential's lowest saddle for a stage, unless that fails. ", "No site's model was checked against a measurement on a surface. So a small difference between two sites may be chance."], "molecules": {"Si(CH3)3(NHSi(CH3)3)": {"spin": "singlet", "reacting_bonds": ["Si–N 1.73 Å, order 1.08"], "charges_e": ["Si +0.42"], "dipole_D": 0.46, "symmetry_number": 2}, "SiF(OH)(OSiH3)2": {"spin": "singlet", "reacting_bonds": ["H–O 0.96 Å, order 0.93"], "dipole_D": 1.27, "symmetry_number": 1}, "Si(CH3)3(OSiF(OSiH3)2)": {"spin": "singlet", "reacting_bonds": ["Si–O 1.67 Å, order 1.02"], "charges_e": ["Si +0.46"], "dipole_D": 2.64, "symmetry_number": 1}, "Si(CH3)3(NH2)": {"spin": "singlet", "reacting_bonds": ["H–N 1.01 Å, order 0.95"], "dipole_D": 0.75, "symmetry_number": 1}}, "reaction_enthalpy_at_298_K_kJ_mol": {"ωB97M-V": -59.7, "PW6B95-D3(BJ)": -61.7, "PBE0-D3(BJ)": -57.9, "r²SCAN-D4": -61.6, "range": "3.8 kJ/mol, 6% of their mean size", "signs": "agree"}, "of_which_zero_point_kJ_mol": 1.9, "reaction_entropy_at_298_K_J_mol_K": -9.6, "ωB97M-V_reaction_free_energy_at_1_bar_kJ_mol": {"100 °C": -56.2, "200 °C": -55.2, "300 °C": -54.2, "400 °C": -53.2}, "paths": [{"whole_spin": "singlet", "tries": 224, "path": "The lowest found. A lower one may exist.", "stages": [{"saddle_between": "the reactants' complex and the products' complex, by descents on the potential, whose saddle is like this one", "imaginary_mode_cm-1": "147i", "enthalpy_over_the_free_reactants_at_298_K_kJ_mol": {"ωB97M-V": 48.2, "PW6B95-D3(BJ)": 46.6, "PBE0-D3(BJ)": 46.3, "r²SCAN-D4": 47.4, "range": "1.9 kJ/mol, 4% of their mean size", "signs": "agree"}, "of_which_zero_point_kJ_mol": 14.2, "entropy_at_298_K_J_mol_K": -241.2, "parting": ["Si–N 1.89 Å, order 0.78", "H–O 1.74 Å, order 0.09"], "forming": ["Si–O 2.29 Å, order 0.31", "H–N 1.04 Å, order 0.83"], "charge_on_the_first_reactants_atoms_e": 0.38, "structure_Å": "C 0.00 0.00 0.00; H -0.07 0.68 -0.87; H 0.72 0.45 0.71; H -0.98 -0.01 0.50; Si 0.60 -1.74 -0.48; C 2.21 -1.42 -1.37; H 2.64 -0.44 -1.10; H 2.06 -1.44 -2.47; H 2.94 -2.21 -1.14; C 0.64 -2.66 1.14; H -0.11 -3.46 1.20; H 1.62 -3.14 1.24; H 0.49 -1.98 1.99; N -0.77 -2.02 -1.75; H -0.73 -1.25 -2.41; Si -2.52 -2.31 -1.31; C -2.71 -2.73 0.49; H -2.27 -3.71 0.71; H -3.79 -2.78 0.71; H -2.26 -1.97 1.15; C -3.07 -3.73 -2.38; H -4.13 -3.95 -2.21; H -2.93 -3.51 -3.45; H -2.50 -4.64 -2.13; C -3.38 -0.72 -1.74; H -3.28 -0.47 -2.81; H -4.45 -0.79 -1.52; H -2.97 0.12 -1.15; O 0.86 -3.82 -1.38; H -0.36 -2.88 -2.17; Si 0.59 -5.33 -1.02; F -0.76 -5.53 -0.15; O 0.35 -6.22 -2.38; Si 0.53 -5.68 -3.91; H 0.14 -6.78 -4.83; H -0.35 -4.51 -4.18; H 1.93 -5.29 -4.19; O 1.77 -6.03 -0.13; Si 3.37 -5.69 -0.10; H 3.92 -5.57 -1.47; H 4.06 -6.78 0.62; H 3.62 -4.41 0.62"}], "lowest_complexes_found": [{"what": "the products' complex", "enthalpy_over_the_free_reactants_at_298_K_kJ_mol": {"ωB97M-V": -89.8, "PW6B95-D3(BJ)": -94.0, "PBE0-D3(BJ)": -88.6, "r²SCAN-D4": -89.6, "range": "5.4 kJ/mol, 6% of their mean size", "signs": "agree"}, "entropy_at_298_K_J_mol_K": -209.6, "parting": ["Si–N 4.17 Å, order 0.00", "H–O 2.16 Å, order 0.03"], "forming": ["Si–O 1.67 Å, order 0.98", "H–N 1.01 Å, order 0.94"], "charge_on_the_first_reactants_atoms_e": 0.17}, {"what": "the reactants' complex", "enthalpy_over_the_free_reactants_at_298_K_kJ_mol": {"ωB97M-V": -41.3, "PW6B95-D3(BJ)": -42.5, "PBE0-D3(BJ)": -47.3, "r²SCAN-D4": -44.2, "range": "6.0 kJ/mol, 14% of their mean size", "signs": "agree"}, "entropy_at_298_K_J_mol_K": -214.6, "parting": ["Si–N 1.76 Å, order 0.97", "H–O 0.99 Å, order 0.85"], "forming": ["Si–O 3.55 Å, order 0.03", "H–N 1.79 Å, order 0.14"], "charge_on_the_first_reactants_atoms_e": 0.14}]}], "rates": {"°C": [100, 200, 300, 400], "log10_rate_constant_cm3_per_molecule_and_s": {"ωB97M-V": [-25.8, -24.3, -23.3, -22.6], "PW6B95-D3(BJ)": [-25.6, -24.1, -23.1, -22.5], "PBE0-D3(BJ)": [-25.6, -24.1, -23.1, -22.4], "r²SCAN-D4": [-25.7, -24.2, -23.2, -22.5], "range": [0.2, 0.2, 0.2, 0.2]}, "ωB97M-V_log10_chance_per_collision": [-16.2, -14.7, -13.8, -13.1], "ωB97M-V_limited_at_300_°C_by": "a saddle", "ωB97M-V_tunnelling_factor_at_the_highest_saddle": [1.0, 1.0, 1.0, 1.0]}, "run_times": ["search over shapes, conformers and spins, with the learned potential OrbMol-v2, 2 runs (26 to 28 atoms): 100 to 116 s each on 16 vCPUs (AMD EPYC).", "ωB97X-D3(BJ) relaxations and vibrations, and single points in four functionals, in PySCF, 3 runs (14 to 28 atoms): 289 to 2,268 s each on 8 vCPUs (AMD EPYC, Intel Xeon).", "search over shapes, conformers and spins, with the learned potential OrbMol-v2, 2 runs (14 to 16 atoms): 22 to 97 s each on 4 vCPUs (AMD EPYC, Intel Xeon).", "ωB97X-D3(BJ) relaxations and vibrations, and single points in four functionals, in PySCF (26 atoms): 3,409 s on 16 vCPUs (AMD EPYC).", "search for a reaction's path, with the learned potential OrbMol-v2, 2 runs (42 atoms): 1,262 to 2,600 s each on 16 vCPUs (AMD EPYC, Intel Xeon).", "ωB97X-D3(BJ) saddle search and vibrations, and single points in four functionals, in PySCF (42 atoms): 9,010 s on 32 vCPUs (AMD EPYC).", "ωB97X-D3(BJ) relaxation of a complex, its vibrations, and single points in four functionals, in PySCF, 2 runs (42 atoms): 7,674 to 11,944 s each on 32 vCPUs (AMD EPYC)."]}